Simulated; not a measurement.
{"property": "cleavage", "host": "BP", "host_structure": "zinc-blende", "plane": "(1 0 0)", "series": ["The cleavage of zinc-blende BP", "The cleavage of zinc-blende crystals on (1 0 0)"], "definition": "The work of separation is the energy to part the crystal at a cut, per unit area, and so is the sum of the two new faces' energies. The rigid one moves the two sides apart with no atom relaxed, and the traction is its slope with the opening. The cut is the one with the lowest relaxed work that was found in the plane's own cell, and the lowest work also counts any wider cell that was searched. Griffith's toughness is the stress intensity at which a sharp mode-I crack on this plane releases the lowest work, by anisotropic elasticity in plane strain. It is given as a range over the directions of the crack's front. It leaves out lattice trapping and plastic flow, so a ductile metal's real toughness is far higher. The z axis is the plane's normal, so a slab's upper face is (1 0 0).", "method": "r²SCAN in VASP 6.6.1 (a patched build), on 16 atoms that are 18.1 Å thick, in a cell of 3.21 × 3.21 Å, with about 12.5 Å of vacuum once they're apart. The learned potential PET-MAD ranked 1 cut of the plane's own cell, and searched the lowest for other forms, in 58 relaxations from shakes and bursts of heat. It searched 3 doubled cells and the 2×2 one likewise, for reconstructions and stepped cuts, in 6462 more. r²SCAN then relaxed the starts that are listed, and every value and structure here is DFT's. No atom was added or removed, and a reconstruction of a longer period would be missed. Proposed forms in which a layer peels off were left out, since in a metastable crystal they begin another phase. So were clean faces on which the search's heat or hard shakes had put an atom on another element's site, or sunk one metal below another, which takes diffusion. The slab's middle, with 4 of its atoms, was held as in the crystal. The rest was relaxed on 49 k-points, and the energy is on 128 k-points, with Gaussian smearing of 0.1 eV and, where its faces differ, a dipole correction. A relaxation had that only if the slab has a gap and its two vacuum levels differ by over 1 eV. The closed cell has the same points in the plane, and its cut was opened by lengthening its third vector, with fewer points along that as it opens. All values are from plane waves to 600 eV and the PAW datasets B_GW and P_h. Stresses were corrected for the basis's Pulay stress. Moments, parallel on each face, were tried on the atoms that lose bonds, in the rigid cut and in any low slab with a gap under 0.6 eV. A magnetic state is given if it's over 4 meV lower, so where moments are just setting in, a traction can be too high by a few per cent of the peak. PBEsol and r²SCAN+rVV10 repeated the key energies, and the traction at r²SCAN's peak, as single points on its structures, strained to their own lattices, but for r²SCAN+rVV10, which is on r²SCAN's. HSE06 repeated the relaxed work on the unstrained structures and 25 k-points, with r²SCAN's change to the finer mesh added. The other functionals had the starting moments of r²SCAN's magnetic states, and tried no others. Bader's charges are from critic2. Neighbours are listed out to 2.40 Å, or to 1.22 times the nearest one's distance if that is more, and gaps are those on the k-mesh. There is no spin–orbit coupling, zero-point motion or temperature.", "known_errors": "On the cases calculated so far, the main method missed its check against published measurements, most of them taken from abstracts or at second hand: Griffith's toughness was off by 31% (0.18 MPa√m) at the median of 37 measured planes of brittle crystals, and too low in 25, and the order was right in 92% of the pairs whose measurements differ by over 30%. The plane of lowest toughness was one that is seen to cleave most readily in 36 of 47 crystals. In a sample of planes, a finer k-mesh or a thicker slab moved the work by under 1%, but by 3% where a face reconstructs deeply. Single points in a second code, our DFT code, on the same structures gave most works within 2%, and all within about 4%. With dispersion a slab still attracts its images: twice the vacuum raised such functionals' works by up to 0.013 J/m², which is 3% of a layered crystal's. A harder search of the wider cells was then added wherever a wider form competes, except in metallic elements, but such a plane may have a still lower one. The traction is that of the cut of the lowest rigid work, and on the learned potential another cut's peak is over 10% lower in 4% of planes.", "doubts": ["Some of these results are doubtful; see the notes after them."], "rigid_work_of_separation_J_per_m2": {"r2SCAN": 7.8, "PBEsol": 8.01, "r2SCAN+rVV10": 8.2}, "relaxed_work_of_separation_J_per_m2": {"r2SCAN": 7.39, "PBEsol": 7.09, "r2SCAN+rVV10": 7.79, "HSE06": 7.94}, "relaxed_work_of_separation_in_a_wider_cell_J_per_m2": {"r2SCAN": 4.84, "PBEsol": 4.74, "r2SCAN+rVV10": 5.27, "HSE06": 4.99}, "agreement_on_the_lowest_work": "The methods span 0.53 J/m², or 11% of their mean size.", "peak_traction_GPa": {"r2SCAN": 71.5, "PBEsol": 66.5, "r2SCAN+rVV10": 71.7}, "agreement_on_the_traction": "The methods span 5.2 GPa, or 7% of their mean size.", "opening_at_the_peak_r2SCAN_ang": 0.6, "Griffith_toughness_r2SCAN_MPa_sqrt_m": [1.36, 1.37], "stiffness_along_the_normal_r2SCAN_GPa": 362, "cut": {"bonds_broken_in_the_cell": "2 B–P of 1.96 Å", "outermost_atoms": "1 P on the upper face and 1 B on the lower", "gap_between_its_atomic_planes_ang": 1.13, "bonds_broken_per_nm2": 19.5, "rigid_work_per_broken_bond_r2SCAN_eV": 2.5}, "perfect_crystal_r2SCAN": {"space_group": "F-43m (216)", "conventional_cell_to_which_the_indices_refer": {"a_ang": 4.535}, "gap_eV": 1.41, "atoms": [{"element": "B", "neighbours_ang": "4 P at 1.964", "bader_charge_e": 0.72}, {"element": "P", "neighbours_ang": "4 B at 1.964", "bader_charge_e": -0.72}]}, "rigid_opening_r2SCAN": {"columns": ["opening_ang", "energy_J_per_m2", "traction_GPa", "gap_eV", "largest_moment_muB"], "rows": ["0 | 0.0 | 0.0 | 1.42 | –", "0.15 | 0.243 | 30.9 | 1.24 | –", "0.3 | 0.885 | 53.2 | 0.88 | –", "0.45 | 1.8 | 67.3 | 0.38 | –", "0.6 | 2.867 | 71.5 | 0.0 | –", "0.8 | 4.17 | 55.2 | 0.0 | –", "1.05 | 5.443 | 42.2 | 0.0 | –", "1.4 | 6.621 | 22.6 | 0.0 | 0.3", "1.9 | 7.313 | 7.58 | 0.0 | 0.47", "2.6 | 7.607 | 2.33 | 0.0 | 0.53", "3.6 | 7.736 | 0.54 | 0.0 | 0.55", "apart | 7.799 | – | 0.0 | 0.56"]}, "starts_on_the_coarser_mesh_r2SCAN": [{"start": "the potential's lowest", "work_J_per_m2": 7.39, "ended": "with atoms on other sites"}, {"start": "the rigid cut", "work_J_per_m2": 8.15}, {"start": "another start's end, with its atoms renumbered", "work_J_per_m2": 7.39, "ended": "as the one given"}, {"start": "a trial of moments", "work_J_per_m2": 7.64}, {"start": "a shake of the best", "work_J_per_m2": 7.39}, {"start": "the potential's lowest", "cells": 2, "work_J_per_m2": 4.84, "ended": "as the one given"}, {"start": "the potential's lowest", "cells": 2, "work_J_per_m2": 5.27}, {"start": "a trial of moments", "cells": 2, "work_J_per_m2": 5.1}, {"start": "the potential's lowest", "cells": 4, "cut": "another, which is stepped", "work_J_per_m2": 5.23}, {"start": "a shake of the best", "cells": 2, "work_J_per_m2": 4.84}], "relaxed_slab_r2SCAN": {"slab_gap_eV": 0.0, "work_function_eV": {"upper_face": 6.47, "lower_face": 4.49}, "outermost_atoms_of_the_upper_face": [{"element": "P", "depth_ang": 0.0, "moved_outwards_ang": -0.02, "moved_sideways_ang": 0.0, "neighbours_ang": "2 B at 1.958", "bader_charge_e": -0.28}, {"element": "B", "depth_ang": 1.12, "moved_outwards_ang": -0.01, "moved_sideways_ang": 0.0, "neighbours_ang": "4 P at 1.960", "bader_charge_e": 0.54}, {"element": "P", "depth_ang": 2.26, "moved_outwards_ang": -0.01, "moved_sideways_ang": 0.0, "neighbours_ang": "4 B at 1.962", "bader_charge_e": -0.6}], "outermost_atoms_of_the_lower_face": [{"element": "P", "depth_ang": 0.0, "moved_outwards_ang": 0.94, "moved_sideways_ang": 1.43, "neighbours_ang": "1 B at 1.890, 1 B at 2.018, 1 B at 2.105", "bader_charge_e": -0.12}, {"element": "B", "depth_ang": 1.12, "moved_outwards_ang": -1.31, "moved_sideways_ang": 1.61, "neighbours_ang": "1 B at 1.740, 1 P at 1.890, 1 B at 2.017, 1 P at 2.018", "bader_charge_e": -0.07}, {"element": "B", "depth_ang": 2.09, "moved_outwards_ang": -0.02, "moved_sideways_ang": 0.07, "neighbours_ang": "1 B at 1.740, 2 P at 1.957, 1 B at 2.017, 1 P at 2.105", "bader_charge_e": 0.44}], "structure": {"cell_ang": [[3.206, 0.0, 0.0], [0.0, 3.206, 0.0], [0.0, 0.0, 29.5]], "atoms_ang": ["B 0.000 1.695 7.559", "P 0.000 0.171 6.443", "B 3.206 3.136 8.534", "P 1.603 3.208 9.653", "B 4.810 4.811 10.783", "P 3.206 4.809 11.921", "B 6.413 6.413 13.052", "P 4.810 6.413 14.186", "B 8.016 8.016 15.319", "P 6.413 8.016 16.453", "B 9.619 9.619 17.583", "P 8.016 9.619 18.720", "B 11.222 11.223 19.847", "P 9.619 11.222 20.978", "B 12.826 12.826 22.110", "P 11.222 12.826 23.234"]}}, "slab_in_the_wider_cell_r2SCAN": {"cell": "3.21 × 6.41 Å", "sort": "a reconstruction of the same cut", "slab_gap_eV": 0.0, "work_function_eV": {"upper_face": 5.81, "lower_face": 4.22}, "outermost_atoms_of_the_upper_face": [{"element": "P", "depth_ang": 0.0, "neighbours_ang": "2 B at 1.959, 1 P at 2.200", "bader_charge_e": -0.3}, {"element": "B", "depth_ang": 1.05, "neighbours_ang": "3 P at 1.957, 1 P at 1.982", "bader_charge_e": 0.59}, {"element": "P", "depth_ang": 2.06, "neighbours_ang": "4 B at 1.986", "bader_charge_e": -0.56}, {"element": "P", "depth_ang": 2.3, "neighbours_ang": "2 B at 1.937, 2 B at 1.953", "bader_charge_e": -0.6}], "outermost_atoms_of_the_lower_face": [{"element": "B", "depth_ang": 0.0, "neighbours_ang": "1 B at 1.648, 2 P at 1.898", "bader_charge_e": 0.65}, {"element": "P", "depth_ang": 0.71, "neighbours_ang": "2 B at 1.898, 1 B at 1.972, 1 B at 2.026", "bader_charge_e": -0.99}, {"element": "B", "depth_ang": 1.78, "neighbours_ang": "2 P at 1.972, 2 P at 1.990", "bader_charge_e": 0.69}, {"element": "B", "depth_ang": 2.01, "neighbours_ang": "2 P at 1.947, 2 P at 2.026", "bader_charge_e": 0.54}], "structure": {"cell_ang": [[3.206, 0.0, 0.0], [0.0, 6.413, 0.0], [0.0, 0.0, 29.5]], "atoms_ang": ["B 1.603 0.824 6.612", "P -0.001 1.551 7.321", "B 3.206 3.207 8.393", "P 1.603 3.206 9.573", "B 4.809 4.784 10.785", "P 3.206 4.791 11.919", "B 6.412 6.413 13.052", "P 4.809 6.413 14.186", "B 8.015 8.016 15.319", "P 6.412 8.016 16.453", "B 9.619 9.636 17.584", "P 8.015 9.645 18.719", "B 11.222 11.222 19.928", "P 9.619 11.222 21.108", "B 12.825 12.929 22.115", "P 11.222 13.326 23.168", "B 1.603 5.590 6.612", "P -0.001 4.862 7.320", "B 3.206 6.413 8.624", "P 1.603 6.413 9.728", "B 4.809 8.042 10.785", "P 3.206 8.035 11.919", "B 6.412 9.619 13.052", "P 4.809 9.619 14.186", "B 8.015 11.222 15.319", "P 6.412 11.222 16.453", "B 9.619 12.809 17.585", "P 8.015 12.800 18.720", "B 11.222 14.429 19.776", "P 9.619 14.428 20.864", "B 12.825 15.928 22.115", "P 11.222 15.526 23.164"]}}, "notes_on_the_results": {"doubts": ["The narrow slab relaxed without the dipole correction, though its faces' levels differ by 2.0 eV. With it its ions would move a little, and those levels with them.", "The cut's two faces differ, and charge or a field can pass between them through so thin a slab. The work may then depend on its thickness. The rigid cut has no gap, as is usual for a polar cut, whose work may be much lower with a stepped cut in a larger cell than was searched.", "The wider slab relaxed without the dipole correction, though its faces' levels differ by 1.6 eV. With it its ions would move a little, and those levels with them."]}, "run_times": ["r²SCAN relaxation of the crystal, in VASP (2 atoms): 64 s on 16 vCPUs (AMD EPYC).", "a search of cuts and their faces on the learned potential PET-MAD, 2 runs (16 atoms): 125 to 139 s each on 16 vCPUs (AMD EPYC).", "r²SCAN relaxation of a slab, in VASP, 9 runs (16 to 32 atoms): 121 to 2,142 s each on 16 vCPUs (AMD EPYC, Intel Xeon).", "r²SCAN trial of moments, in VASP, 5 runs (16 to 32 atoms): 260 to 809 s each on 16 vCPUs (AMD EPYC, Intel Xeon).", "r²SCAN relaxation of a slab, from a shake, in VASP, 2 runs (16 to 32 atoms): 275 to 937 s each on 16 vCPUs (AMD EPYC, Intel Xeon).", "r²SCAN single point of the closed cell, in VASP, 2 runs (16 atoms): 26 to 123 s each on 16 vCPUs (AMD EPYC).", "r²SCAN single point of a slab, in VASP, 7 runs (16 to 32 atoms): 67 to 659 s each on 16 vCPUs (AMD EPYC).", "r²SCAN single point of a partly opened cut, in VASP, 10 runs (16 atoms): 102 to 608 s each on 16 vCPUs (AMD EPYC, Intel Xeon).", "PBEsol relaxation of the crystal, in VASP (2 atoms): 12 s on 16 vCPUs (AMD EPYC).", "PBEsol single point of the closed cell, in VASP (16 atoms): 57 s on 16 vCPUs (AMD EPYC).", "PBEsol single point of a slab, in VASP, 5 runs (16 to 32 atoms): 74 to 212 s each on 16 vCPUs (AMD EPYC).", "PBEsol single point of a partly opened cut, in VASP (16 atoms): 84 s on 16 vCPUs (AMD EPYC).", "r²SCAN+rVV10 single point of the closed cell, in VASP (16 atoms): 62 s on 16 vCPUs (AMD EPYC).", "r²SCAN+rVV10 single point of a slab, in VASP, 4 runs (16 to 32 atoms): 223 to 633 s each on 16 vCPUs (AMD EPYC, Intel Xeon).", "r²SCAN+rVV10 single point of a partly opened cut, in VASP (16 atoms): 138 s on 16 vCPUs (AMD EPYC).", "HSE06 single point of the closed cell, in VASP (16 atoms): 117 s on 32 vCPUs (AMD EPYC).", "HSE06 single point of a slab, in VASP, 3 runs (16 to 32 atoms): 702 to 1,657 s each on 32 vCPUs (AMD EPYC).", "a search of faces in a wider cell on the learned potential PET-MAD, 8 runs (32 to 64 atoms): 662 to 9,401 s each on 16 vCPUs (AMD EPYC, Intel Xeon).", "r²SCAN relaxation of a slab, in VASP, 2 runs (64 atoms): 2,657 to 2,901 s each on 32 vCPUs (AMD EPYC).", "r²SCAN trial of moments, in VASP, 2 runs (64 atoms): 2,090 to 2,835 s each on 32 vCPUs (AMD EPYC, Intel Xeon).", "r²SCAN phonons and stiffness of the unstrained crystal, in VASP (32 atoms): 982 s on 32 vCPUs (Intel Xeon)."]}